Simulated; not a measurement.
{"formula": "FrLiSnF6", "space_group": "P312", "property": "effective masses", "method": {"name": "r²SCAN without spin–orbit coupling or phonons, as the bare bands' conductivity masses, averaged over each edge's carriers at 300 K", "program": "The DFT code and BoltzTraP2 26.3.1"}, "notes": ["A carrier's mass is the harmonic mean over directions.", "The distance to the next band is the least at one k-point, among the states within 0.1 eV of the edge.", "Spin–orbit coupling on its heavy atoms can change the masses markedly.", "Coordinates of k are in the reciprocal axes of the conventional cell.", "The remaining notes are on the crystal's structure and ground state.", "Nearly all the compounds of Fr from which the hull is built are copies of like elements' compounds, so a missing competing phase is likelier than usual.", "The gap of a halide in r²SCAN is typically 25 to 35% too narrow, by our tests.", "With spin–orbit coupling a gap in r²SCAN is usually too narrow, so it needn't be nearer the real one than the gap without."], "caution": "Some of these results are doubtful; see the notes after them.", "structure": {"cell": {"a": 5.381, "c": 6.751}, "sites": [["Fr", "1a", 0, 0, 0], ["Li", "1d", "1/3", "2/3", 0.5], ["Sn", "1f", "2/3", "1/3", 0.5], ["F", "6l", 0.3888, 0.0107, 0.6661]], "relaxed_in": "r²SCAN", "starting_structure": "a guess, made by putting other elements into another crystal's structure, with its cell estimated from like compounds, by learned potentials and a fit to DFT's volumes"}, "values": {"electron_mass_mₑ": 0.65, "electron_masses_by_direction_mₑ": {"in the ab plane": 0.65, "along c": 0.66}, "electron_density_of_states_mass_mₑ": 0.64, "effective_density_of_conduction_states_at_300_K_per_cm3": 1.3e+19, "conduction_bottom_at": "Γ", "distance_to_the_next_conduction_band_eV": 2.47, "hole_mass_mₑ": 3.6, "hole_masses_by_direction_mₑ": {"in the ab plane": 6.0, "along c": 2.0}, "hole_density_of_states_mass_mₑ": 6.5, "effective_density_of_valence_states_at_300_K_per_cm3": 4.2e+20, "valence_top_at": "near k = (0.34, 0.32, 0.33)", "distance_to_the_next_valence_band_eV": 0.13}, "ground_state": {"method": "r²SCAN", "program": "dft", "energy_above_hull_meV_per_atom": 30, "magnetic_order": "none"}, "notes_on_the_results": {"on_the_method": {"known_error": "We have no test on bands as narrow as its holes', whose masses depend strongly on the functional, and whose real carriers often hop as small polarons, while in our tests the electrons' masses of 12 semiconductors were 8% off HSE06's."}}, "run_times": {"this_property": ["r²SCAN single point with band energies, 2 runs (9 atoms, 81 k-points): 13 s (bands at 1 k-point) and 21 s (bands at 40 k-points) on 4 vCPUs (Intel Xeon).", "r²SCAN single point with band energies, 4 runs (9 atoms, 81 k-points): from 9 s (bands at 244 k-points) to 21 s (bands at 266 k-points) on 16 vCPUs, summing to 54 s.", "BoltzTraP2, band interpolation and Boltzmann transport (9 atoms, 6 bands, 514 irreducible k-points): 5 s on 4 vCPUs (AMD EPYC).", "Together these used 17 vCPU-minutes."]}}